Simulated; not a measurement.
{"series": "Adsorption of the dimethylaminosilanes on bare β-Si₃N₄(0001)", "what_changes": "the number of amino groups", "about": "These values are gathered from the members' own records, and the series may have further members that aren't given here. A pair of members is compared in the methods that have both. The methods disagree on it if two put it in opposite orders, each by more than any stated margin, and it's otherwise too close to tell if one is within that margin. Signs are counted likewise. A percentage is null where the mean size is within the margin. Agreement between methods doesn't show that they're right.", "quantities": [{"quantity": "adsorption energy, in eV", "methods_and_checks": ["Plane-wave PAW DFT, with one adsorbate in a periodic slab's cell. A learned potential proposed the poses, r²SCAN+rVV10 relaxed the best, and the other functionals took its lowest structure, which they relaxed again on metals and left as it was elsewhere, so another form may be lower in them. Each value is for the lowest structure found in which the adsorbate stays whole, counted from the clean slab and the free adsorbate, and is negative for binding. A member that reacted in every start, or in effect in its lowest structure, is missing. Reactions weren't searched for and no barrier was calculated, so a member with no remark on a lower product may be only metastable too. Members can also differ in their cell, as each one's coverage shows, and unlike surfaces in their slab's thickness and in how fully they're ended."], "members": [{"member": "SiH4", "note": "0.7 per nm²; H bonded to the surface's Si at 1.64 Å; counted from a metastable form of the clean slab; the search also met a lower product of a reaction, at -3.94 eV in r²SCAN+rVV10; its class is unchecked against measurements", "r²SCAN+rVV10": -0.98, "rev-vdW-DF2": -0.9, "RPBE-D3": -0.84, "HSE06-D3": -1.09, "ωB97M-V": -0.97}, {"member": "SiH3(NMe2)", "note": "0.7 per nm²; N bonded to the surface's Si at 1.91 Å; counted from a metastable form of the clean slab; the search also met a lower product of a reaction, at -5.63 eV in r²SCAN+rVV10; its class is unchecked against measurements", "r²SCAN+rVV10": -2.26, "rev-vdW-DF2": -2.08, "RPBE-D3": -1.93, "HSE06-D3": -2.4, "ωB97M-V": -2.38}, {"member": "SiH(NMe2)3", "note": "0.7 per nm²; N bonded to the surface's Si at 1.84 Å; counted from a metastable form of the clean slab; the search also met a lower product of a reaction, at -6.42 eV in r²SCAN+rVV10; its class is unchecked against measurements", "r²SCAN+rVV10": -3.9, "rev-vdW-DF2": -3.47, "RPBE-D3": -3.23, "HSE06-D3": -4.29, "ωB97M-V": -4.17}], "agreement": {"margin": 0.05, "all methods": {"on_each_member's_sign": {"agree": 3, "disagree": 0}, "on_each_pair's_order": {"agree": 3, "disagree": 0}}, "rev-vdW-DF2 against r²SCAN+rVV10": {"on_each_member's_sign": {"agree": 3, "disagree": 0}, "on_each_pair's_order": {"agree": 3, "disagree": 0}, "mean_difference": 0.23, "mean_absolute_difference_as_percent_of_the_mean_size": 9.7, "mean_absolute_difference_in_changes_between_members_as_percent_of_their_mean_size": 12.0}, "RPBE-D3 against r²SCAN+rVV10": {"on_each_member's_sign": {"agree": 3, "disagree": 0}, "on_each_pair's_order": {"agree": 3, "disagree": 0}, "mean_difference": 0.38, "mean_absolute_difference_as_percent_of_the_mean_size": 16.0, "mean_absolute_difference_in_changes_between_members_as_percent_of_their_mean_size": 18.2}, "HSE06-D3 against r²SCAN+rVV10": {"on_each_member's_sign": {"agree": 3, "disagree": 0}, "on_each_pair's_order": {"agree": 3, "disagree": 0}, "mean_difference": -0.213, "mean_absolute_difference_as_percent_of_the_mean_size": 9.0, "mean_absolute_difference_in_changes_between_members_as_percent_of_their_mean_size": 9.6}, "ωB97M-V against r²SCAN+rVV10": {"on_each_member's_sign": {"agree": 3, "disagree": 0}, "on_each_pair's_order": {"agree": 3, "disagree": 0}, "mean_difference": -0.127, "mean_absolute_difference_as_percent_of_the_mean_size": 5.6, "mean_absolute_difference_in_changes_between_members_as_percent_of_their_mean_size": 9.6}}}]}